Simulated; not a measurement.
{"formula": "MgZn", "space_group": "Cmcm", "property": "Bader charges", "method": {"name": "r²SCAN, with Bader's analysis of the density", "program": "our DFT code", "known_error": "In our tests on over 100 crystals, our DFT code's and VASP's mean charges of an element differed by 0.01 e in the median, and by about 0.3 e at most, in perchlorates, where our DFT code's match a calculation with all the electrons."}, "notes": ["A Bader charge is not an oxidation state: in a salt it's usually smaller, and in an alloy it also counts how the atoms share the space.", "Our own script averages the atoms' charges, and gives any maximum of the density on a bond between two like atoms of a non-metal or metalloid to those atoms.", "Electrons between the atoms, as in an electride, count as an atom's unless the density has a maximum there."], "values": {"mean_charges_e": {"Mg": 1.49, "Zn": -1.49}, "mean_basin_volumes_Å3": {"Mg": 7.1, "Zn": 28.4}}, "structure": {"cell": {"a": 3.152, "b": 10.401, "c": 4.328}, "sites": [["Mg", "4c", 0, 0.1628, 0.25], ["Zn", "4c", 0, 0.4337, 0.25]], "relaxed_in": "r²SCAN", "starting_structure": "a guess, made by putting other elements into another crystal's structure, and relaxing or resizing it with learned potentials"}, "ground_state": {"method": "r²SCAN", "program": "our DFT code", "energy_above_hull_meV_per_atom": 26, "magnetic_order": "none"}, "notes_on_the_results": {"notes": ["The remaining notes are on the crystal's structure and ground state.", "Another structure of this formula, one built by analogy with a form of MgCo, in space group Fd-3m, lies 23 meV per atom below the crystal."]}, "run_times": {"this_property": ["Our DFT code, r²SCAN single point with Bader charges (4 atoms, 2,940 k-points): 24 s on 4 vCPUs (AMD EPYC)."]}}